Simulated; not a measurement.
{"formula": "V3S2", "space_group": "I4/mmm", "property": "magnetic ground state among collinear orders", "method": {"name": "r²SCAN+rVV10", "program": "dft", "known_error": "On metals of V to Ni other than oxides and halides in our tests, it told rightly whether a magnet has a net moment or is an antiferromagnet in 82 of 96, made strong magnets' net moments 14% too large on average, and gave moments to 13 of 22 that have no magnetic order. Its competing phases and elements may have used one too. Put on one zero, their energies agreed within 0.13 meV per atom in nine of ten, but about one magnetic run in fifty ended in another state."}, "notes": ["The moments are spins alone, and a site's is that within a sphere whose radius is about 0.4 of its atom's shortest bond.", "A label such as V1 counts that element's sites, in the structure's order.", "r²SCAN+rVV10 can give a metal moments that are too large, or that the real one lacks, and can choose the wrong order."], "caution": "Some of these results are doubtful; see the notes after them.", "values": {"magnetic_order": "antiferromagnetic", "kind_of_order_is_decided_in_this_method": false, "net_moment_μB_per_formula_unit": 0.0, "site_moments_μB": {"V1": [1.29, -1.29], "V2": [1.02, -1.02], "S": [0.06, -0.06]}, "list_of_orders": [{"order": "the ground state's order (spins opposed in all of the V1–V2 pairs at 2.67 Å and all of the V2–V2 pairs at 5.18 Å)", "energy_meV_per_magnetic_atom": -3.7}, {"order": "spins opposed in all of the V1–V2 pairs at 2.67 Å and none of the V2–V2 pairs at 5.18 Å", "energy_meV_per_magnetic_atom": 0}, {"order": "no moments", "energy_meV_per_magnetic_atom": 42}]}, "structure": {"cell": {"a": 3.115, "c": 15.376}, "sites": [["V", "2a", 0, 0, 0], ["V", "4e", 0, 0, 0.4011], ["S", "4e", 0, 0, 0.1603]], "relaxed_in": "r²SCAN+rVV10", "starting_structure": "a guess, made by putting other elements into a known structure and scaling its cell"}, "ground_state": {"method": "r²SCAN+rVV10", "program": "dft", "energy_above_hull_meV_per_atom": 211}, "notes_on_the_results": {"notes": ["By their coarse meshes of k-points, the list's energies can be several meV off.", "The magnetic order is undecided, since the lowest states are too close to rank with confidence. One of them has a net moment of 0.7 μB per formula unit, and the values are for another. Spins are opposed in all of the V1–V2 pairs at 2.68 Å and in none of the V2–V2 pairs at 3.04 Å. The spins form alternating (100) layers, 1.6 Å apart.", "This is the lowest state found from 18 collinear starts. The list's distances and energies, per V, are from rougher runs with fewer k-points, on the structure relaxed from parallel spins. With the two compared states relaxed and with the full k-points, this state lies 3.4 meV per V below the state that parallel spins led to. Some spins of a parallel start turned over by themselves, so there is no relaxed parallel state to compare with."]}}